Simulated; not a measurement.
{"property": "local vibrational modes of a defect", "host": "monoclinic HfO₂", "formula": "HfO2", "defect": "C on a site of O paired with Si on a site of Hf", "symbol": "C_O–Si_Hf", "charge": "-2", "space_group_of_the_host": "P2_1/c", "series": ["Local modes of Si on a site of Hf paired with another defect, in monoclinic HfO₂", "Local modes of C_O–Si_Hf in monoclinic HfO₂, by charge", "Local modes of C_O–Si_Hf(-2) across hosts"], "method": "Every value is calculated by DFT, and not measured, in the plane-wave PAW program VASP 6.6.1, and is in the meta-GGA r²SCAN unless it's under another method's name. The cell has 96 sites, on the lattice of r²SCAN in our DFT code, with one mean-value k-point, a cutoff of 500 eV and the PAW files C_GW_new, Hf_sv_GW, O_GW_new and Si. Its charge has a uniform background, and its forces no correction for that. Each run began with a rough one in PBEsol, from neutral atoms, whose mismatch in charge can set off a BRMIX warning there. The form and spin that it starts from were the lowest at this charge in HSE06, in a search of many sites, shapes and spins in our DFT code, on an earlier build, in which this charge is stable for some Fermi levels. That leaves out states whose carrier spreads into the host's bands. Such a search misses a lower form in about 4% of cases. r²SCAN relaxed that start, and moved each light atom (Si#1 and C#2) by ±0.02 Å along three axes. The other force constants began as the perfect supercell's in r²SCAN, with guessed springs for new bonds. Those that a local mode needs were then calculated, by further moves along it, until at least 95% of it lay along calculated moves. That analysis is by our own code. To compare methods, the screened hybrid HSE06 and the GGAs PBEsol and RPBE were each set to relax the defect in that cell, and to move it there along the highest of those modes, up to three (only the highest of a degenerate set), allowing for a small change in their shape. All keep that one lattice. Each method's own would change its values. There is no dispersion term, spin–orbit coupling, temperature or zero-point expansion of the lattice.", "lab_check": "For modes of heavier atoms, r²SCAN passed a check against 45 measured lines in semiconductors, with none in an oxide. It found no mode for one. Its harmonic values of the rest were 2.0% off on average and 9% at worst, and its changes between defects in one host were 8% off, with the right sign in 269 of the 270 that were over 3%. HSE06 was about 2% off, and PBEsol and RPBE 3 to 4% too low. Over both H and heavier atoms, 45 isotope shifts were 4.6% off. Most of the measured lines were read in abstracts, reviews and tables, and no mode in a gap of the host's bands was among them.", "known_error": "In 95 defects in oxides, nitrides and other crystals with wide gaps, a cell of about twice this size changed local modes by 0.5% on average and 2.6% at most, but for one that relaxed otherwise. A 2×2×2 k-mesh changed those of about 120 defects by 0.2% on average and 3% at most. Harder PAW files at 950 eV changed 115 defects' modes by 0.5% on average and 7% at most. Moving every atom changed three defects' by at most 0.2%. A mode near a band's edge can count as local in one cell and not in another, and one can be missed if it's weakly localised, above all in a gap, or if it lies mostly on a displaced neighbour. Under 1,000 cm⁻¹ HSE06's values, which come from its forces, are now and then rough. ", "definitions": "A local mode here lies outside the perfect crystal's phonon bands (over 1% above their top, or in a gap and 2.5% clear of them), and has at least 30% of its kinetic energy on the light atoms and their neighbours. The defect's other atoms may have modes of their own, which are given apart, and only where they were calculated and lie over 2% above the bands. The point group is that of the atoms within about 3 Å of the defect, to 0.05 Å. Modes that it makes degenerate are given as one, at their mean, since the cell's shape and its k-points can split them, and can lower the point group too. Wavenumbers are harmonic unless they're called anharmonic, and are for each element's commonest isotope. Whether a mode shows in infrared absorption or Raman scattering isn't calculated. A light atom's force constants and own wavenumbers are with every other atom held, along its three principal axes, and aren't lines of a spectrum. Its quartiles are those of the wavenumbers among which its kinetic energy along that axis is shared once all atoms move. Inside the host's bands these are rough, since they rest mostly on the perfect crystal's force constants, and are no sharp lines. A small v is a vacancy.", "structure_in_r²SCAN": {"shape": "One Si lies 0.58 Å from a 7-fold site of Hf, with 3 O at 1.67 to 1.79 Å and 1 C at 1.84 Å. One C lies 0.38 Å from a 4-fold site of O, with 1 Si at 1.84 Å, 3 Hf at 2.23 to 2.31 Å and 5 O at 2.73 to 2.83 Å. Those two atoms are 1.84 Å apart.", "point_group": "C1", "atoms_Å": {"Si#1": "0.000 0.000 0.000", "C#2": "-1.035 -1.056 -1.088", "O#3": "1.356 -0.908 0.342", "O#4": "0.608 1.445 -0.649", "O#5": "0.076 0.627 1.672", "Hf#6": "-2.657 -2.341 -0.246", "Hf#7": "-2.270 -0.253 -2.801", "Hf#8": "-0.148 -2.759 -2.369", "O#9": "-1.863 1.472 -1.699", "O#10": "-1.800 -1.553 1.512", "O#11": "-3.467 -1.802 -2.172"}, "largest_force_left_eV/Å": 0.004}, "electrons_in_r²SCAN": {"net_spin_μB": 0, "least_gap_within_one_spin_at_the_k_point_eV": 2.91, "energies_of_other_net_spins_above_it_unrelaxed_eV": {"2 μB": 2.94}}, "top_of_the_host's_phonon_bands_in_r²SCAN": "820 cm⁻¹, from the force constants of a perfect cell of 144 sites. Those lack the long-range field of the longest longitudinal optical waves, which may lie higher, or in a gap. Without that field a gap among the optical bands can also close, and a mode in it then isn't listed.", "local_modes": [{"r²SCAN_wavenumber_cm⁻¹": 903, "degeneracy": 1, "lies": "10% above the host's phonon bands", "motion": "It mainly stretches O#3–Si#1.", "shares_of_its_kinetic_energy": {"O#3": 0.74, "Si#1": 0.14, "O#5": 0.03}, "moves_for_a_longest_of_1": {"Si#1": "-0.27 0.17 -0.08", "C#2": "-0.04 -0.04 -0.05", "O#3": "0.77 -0.63 0.05", "O#4": "0.02 0.08 -0.05", "O#5": "-0.06 0.10 0.16"}, "changes_of_bonds_with_those_moves": {"Si#1–O#3": 1.31, "Si#1–O#5": 0.21, "C#2–O#3": 0.71}, "isotopes_in_r²SCAN": [{"change": "³⁰Si in place of ²⁸Si at Si#1", "wavenumber_cm⁻¹": 899, "shift_cm⁻¹": -4.1}, {"change": "¹⁸O in place of ¹⁶O at O#3", "wavenumber_cm⁻¹": 866, "shift_cm⁻¹": -37.1}], "by_method_cm⁻¹": {"r²SCAN": 903, "HSE06": 905, "PBEsol": 873, "RPBE": 881}, "methods'_range_as_%_of_their_mean": 3.6}, {"r²SCAN_wavenumber_cm⁻¹": 854, "degeneracy": 1, "lies": "4% above the host's phonon bands, but so near them that the longest longitudinal optical waves, which the cell lacks, may reach it", "motion": "It's shared by Si#1 and C#2.", "shares_of_its_kinetic_energy": {"C#2": 0.68, "Si#1": 0.14, "O#11": 0.05}, "moves_for_a_longest_of_1": {"Si#1": "0.19 0.18 0.14", "C#2": "-0.63 -0.51 -0.59", "O#3": "0.05 -0.03 0.01", "O#4": "-0.04 -0.06 0.03", "O#9": "-0.04 -0.06 -0.05", "O#10": "-0.04 -0.02 -0.03", "O#11": "0.20 0.12 0.03"}, "changes_of_bonds_with_those_moves": {"Si#1–O#4": -0.25, "Si#1–O#5": -0.22, "Si#1–C#2": 1.29, "C#2–Hf#6": -0.53, "C#2–Hf#7": -0.61, "C#2–Hf#8": -0.46, "C#2–O#9": 0.12, "C#2–O#10": 0.28, "C#2–O#11": -1.14, "C#2–O#3": 0.91}, "isotopes_in_r²SCAN": [{"change": "³⁰Si in place of ²⁸Si at Si#1", "wavenumber_cm⁻¹": 850, "shift_cm⁻¹": -3.9}, {"change": "¹³C in place of ¹²C at C#2", "wavenumber_cm⁻¹": 832, "shift_cm⁻¹": -21.1}, {"change": "¹⁸O in place of ¹⁶O at O#11", "wavenumber_cm⁻¹": 852, "shift_cm⁻¹": -1.9}], "by_method_cm⁻¹": {"r²SCAN": 854, "HSE06": 857, "PBEsol": 834, "RPBE": 856}, "methods'_range_as_%_of_their_mean": 2.7}], "light_atoms_in_r²SCAN": [{"atom": "Si#1", "neighbours_Å": {"O#3": 1.667, "O#4": 1.697, "O#5": 1.788, "C#2": 1.836}, "principal_axes": [{"axis": "0.74 -0.46 0.49", "force_constant_eV/Å²": 34.4, "own_wavenumber_cm⁻¹": 578, "quartiles_cm⁻¹": [390, 490, 700]}, {"axis": "0.47 0.87 0.12", "force_constant_eV/Å²": 30.1, "own_wavenumber_cm⁻¹": 541, "quartiles_cm⁻¹": [350, 460, 640]}, {"axis": "0.49 -0.14 -0.86", "force_constant_eV/Å²": 19.6, "own_wavenumber_cm⁻¹": 436, "quartiles_cm⁻¹": [300, 390, 520]}]}, {"atom": "C#2", "neighbours_Å": {"Si#1": 1.836, "Hf#6": 2.234, "Hf#7": 2.26, "Hf#8": 2.309, "O#9": 2.729, "O#10": 2.756, "O#11": 2.765, "O#3": 2.79}, "principal_axes": [{"axis": "-0.63 -0.50 -0.59", "force_constant_eV/Å²": 27.1, "own_wavenumber_cm⁻¹": 783, "quartiles_cm⁻¹": [760, 850, 850]}, {"axis": "-0.24 -0.60 0.77", "force_constant_eV/Å²": 15.1, "own_wavenumber_cm⁻¹": 585, "quartiles_cm⁻¹": [510, 610, 640]}, {"axis": "-0.74 0.63 0.26", "force_constant_eV/Å²": 12.3, "own_wavenumber_cm⁻¹": 527, "quartiles_cm⁻¹": [430, 540, 590]}]}], "bonds_by_method_Å": {"mean from Si#1 to O#3 and O#4": {"r²SCAN": 1.682, "HSE06": 1.68, "PBEsol": 1.696, "RPBE": 1.694}, "C#2–Si#1": {"r²SCAN": 1.836, "HSE06": 1.838, "PBEsol": 1.843, "RPBE": 1.835}}, "host_crystal": {"primitive_cell_Å": ["5.1136 0.0000 -0.0068", "0.0000 5.1816 0.0000", "-0.8647 0.0000 5.2237"], "supercell_matrices": {"96 sites": [[0, 0, -2], [2, 0, 1], [-1, -2, 0]]}}, "run_times": ["r²SCAN relaxation, force constants and local modes, in VASP, in the small cell (96 atoms): 3,570 s on 32 vCPUs (AMD EPYC).", "HSE06 relaxation and displacements, in VASP, in the small cell (96 atoms): 5,085 s on 32 vCPUs (AMD EPYC).", "PBEsol relaxation and displacements, in VASP, in the small cell (96 atoms): 1,356 s on 16 vCPUs (AMD EPYC).", "RPBE relaxation and displacements, in VASP, in the small cell (96 atoms): 2,231 s on 16 vCPUs (AMD EPYC).", "r²SCAN single point at another spin, in VASP, in the small cell (96 atoms): 132 s on 32 vCPUs (AMD EPYC)."]}